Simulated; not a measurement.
{"formula": "Sr4WN4Cl2", "space_group": "P2_1/m", "property": "effective masses", "method": {"name": "r²SCAN without spin–orbit coupling or phonons, as the bare bands' conductivity masses, averaged over each edge's carriers at 300 K", "program": "The DFT code and BoltzTraP2 26.3.1", "known_error": "In our tests against HSE06 with spin–orbit coupling, r²SCAN's mean masses were 8% off for the electrons of 12 semiconductors and 13% off for the holes of nine, which were mostly too light."}, "notes": ["A carrier's mass is the harmonic mean over directions.", "The distance to the next band is the least at one k-point, among the states within 0.1 eV of the edge.", "Values are capped at 50 mₑ. A heavier mass is only rough, and the interpolation's noise can make it far too light.", "Coordinates of k are in the reciprocal axes of the conventional cell.", "The remaining notes are on the crystal's structure and ground state.", "The gap in r²SCAN is typically 20 to 30% too narrow, by our tests."], "structure": {"cell": {"a": 7.997, "b": 5.956, "c": 10.282, "beta": 98.41}, "sites": [["Sr", "2e", 0.0026, 0.25, 0.3762], ["Sr", "2e", 0.2862, 0.25, 0.7016], ["Sr", "2e", 0.4497, 0.25, 0.3775], ["Sr", "2e", 0.8205, 0.25, 0.9188], ["W", "2e", 0.7709, 0.25, 0.6103], ["N", "2e", 0.6041, 0.25, 0.7189], ["N", "2e", 0.9759, 0.25, 0.7213], ["N", "4f", 0.2488, 0.0015, 0.4995], ["Cl", "2e", 0.1594, 0.25, 0.1007], ["Cl", "2e", 0.6835, 0.25, 0.1713]], "relaxed_in": "r²SCAN", "starting_structure": "a guess, made by putting other elements into another crystal's structure, and relaxing or resizing it with learned potentials"}, "values": {"electron_mass_mₑ": 0.56, "electron_masses_by_direction_mₑ": {"along b": 0.49, "at 15° from [101]": 0.58, "along [10−1]": 0.64}, "electron_density_of_states_mass_mₑ": 0.55, "effective_density_of_conduction_states_at_300_K_per_cm3": 1e+19, "conduction_bottom_at": "Γ", "distance_to_the_next_conduction_band_eV": 0.58, "hole_mass_mₑ": 2.3, "hole_masses_by_direction_mₑ": {"along a": 1.1, "along b": 2.3, "normal to the ab plane": "over 50"}, "hole_density_of_states_mass_mₑ": 4.2, "effective_density_of_valence_states_at_300_K_per_cm3": 2.1e+20, "valence_top_at": "zone-boundary point k = (0, 0, 0.5)", "distance_to_the_next_valence_band_eV": 0.0}, "ground_state": {"method": "r²SCAN", "program": "dft", "energy_above_hull_meV_per_atom": 0, "magnetic_order": "none"}, "notes_on_the_results": {"notes": ["The valence band comes within 0.02 eV of its top at Γ too.", "Holes, whose edge lies at the zone-boundary point k = (0, 0, 0.5): 1.13 mₑ along a, 2.27 along b and 130 normal to the ab plane, with a harmonic mean of 2.25. Their band comes within 0.02 eV of that edge at Γ, where the gap counts as direct. Their density-of-states mass, with all bands and valleys, is 4.15 mₑ. At the edge's own wavevector, the next band lies 0.03 eV lower. Among the states within 0.1 eV of the edge, that vertical distance falls to zero."]}, "run_times": {"this_property": ["r²SCAN single point with band energies, 5 runs (22 atoms, 24 k-points): from 14 s (bands at 256 k-points) to 20 s (bands at 253 k-points) on 16 vCPUs, summing to 86 s.", "BoltzTraP2, band interpolation and Boltzmann transport (22 atoms, 5 bands, 516 irreducible k-points): 5 s on 4 vCPUs (AMD EPYC).", "Together these used 23 vCPU-minutes."]}}